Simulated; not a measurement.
{"formula": "CaNb10O18", "space_group": "Pc", "property": "Bader charges", "method": {"name": "r²SCAN, with Bader's analysis of the density", "program": "our DFT code", "known_error": "In our tests on over 100 crystals, our DFT code's and VASP's mean charges of an element differed by 0.01 e in the median, and by about 0.3 e at most, in perchlorates, where our DFT code's match a calculation with all the electrons."}, "notes": ["Sites are numbered by element in the order of the structure's list, and are given only where an element's atoms differ by 0.05 e or more.", "A Bader charge is not an oxidation state: in a salt it's usually smaller, and in an alloy it also counts how the atoms share the space.", "Our own script averages the atoms' charges, and gives any maximum of the density on a bond between two like atoms of a non-metal or metalloid to those atoms."], "caution": "The crystal's structure or ground state is in some doubt; see the notes after the results.", "values": {"mean_charges_e": {"Ca": 1.68, "Nb": 2.1, "O": -1.26}, "charges_of_unlike_sites_e": {"Nb1": 1.82, "Nb2": 1.82, "Nb3": 1.75, "Nb4": 1.73, "Nb5": 2.77, "Nb6": 2.48, "Nb7": 2.42, "Nb8": 2.8, "Nb9": 1.74, "Nb10": 1.72, "O1": -1.3, "O2": -1.3, "O3": -1.28, "O4": -1.31, "O5": -1.27, "O6": -1.25, "O7": -1.25, "O8": -1.22, "O9": -1.23, "O10": -1.23, "O11": -1.24, "O12": -1.22, "O13": -1.21, "O14": -1.27, "O15": -1.29, "O16": -1.28, "O17": -1.26, "O18": -1.31}, "mean_basin_volumes_Å3": {"Ca": 13.2, "Nb": 10.9, "O": 12.7}}, "structure": {"cell": {"a": 7.862, "b": 9.215, "c": 10.378, "beta": 110.84}, "sites": [["Ca", "2a", 0, 0.2236, 0], ["Nb", "2a", 0.0108, 0.3665, 0.3055], ["Nb", "2a", 0.0145, 0.137, 0.6392], ["Nb", "2a", 0.1939, 0.3833, 0.5919], ["Nb", "2a", 0.2072, 0.1233, 0.4522], ["Nb", "2a", 0.4159, 0.1365, 0.2388], ["Nb", "2a", 0.4181, 0.3736, 0.9114], ["Nb", "2a", 0.6003, 0.126, 0.0293], ["Nb", "2a", 0.6131, 0.3648, 0.7019], ["Nb", "2a", 0.8174, 0.3788, 0.4898], ["Nb", "2a", 0.8314, 0.1183, 0.3498], ["O", "2a", 0.005, 0.4747, 0.1135], ["O", "2a", 0.0192, 0.0248, 0.83], ["O", "2a", 0.2058, 0.2355, 0.2721], ["O", "2a", 0.2068, 0.0095, 0.1147], ["O", "2a", 0.2093, 0.4965, 0.9298], ["O", "2a", 0.2182, 0.263, 0.7725], ["O", "2a", 0.3907, 0.2482, 0.0706], ["O", "2a", 0.4119, 0.2521, 0.5788], ["O", "2a", 0.4284, 0.0048, 0.4029], ["O", "2a", 0.4279, 0.4881, 0.7431], ["O", "2a", 0.5974, 0.4964, 0.54], ["O", "2a", 0.5979, 0.01, 0.2001], ["O", "2a", 0.6129, 0.2484, 0.3635], ["O", "2a", 0.6347, 0.2553, 0.8739], ["O", "2a", 0.8125, 0.2339, 0.1674], ["O", "2a", 0.8123, 0.4949, 0.8238], ["O", "2a", 0.8132, 0.2607, 0.6654], ["O", "2a", 0.8215, 0.0091, 0.0113]], "relaxed_in": "r²SCAN", "starting_structure": "a guess, made by putting other elements into another crystal's structure, and relaxing or resizing it with learned potentials"}, "ground_state": {"method": "r²SCAN", "program": "our DFT code", "energy_above_hull_meV_per_atom": 1, "magnetic_order": "none"}, "notes_on_the_results": {"notes": ["The remaining notes are on the crystal's structure and ground state.", "The crystal's relaxation began in space group P1 with 58 atoms in the primitive cell, and ended within 0.03 Å of the higher symmetry of space group Pc.", "In r²SCAN, a gap as narrow as this crystal's is often half the real one, or less."]}, "run_times": {"this_property": ["Our DFT code, r²SCAN single point with Bader charges (58 atoms, 60 k-points): 1.9 min on 16 vCPUs (Intel Xeon)."]}}